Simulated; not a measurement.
{"what": "One H atom of 25 eV hits fluorinated monoclinic HfO₂(-111), with 18.3 F per nm², along the normal, as an ion from a plasma would", "aimed_at": "a point 0.1 Å from the highest Hf atom", "series": "Other records change one of the energy, the projectile, the angle, the aim and the surface.", "method": "Born–Oppenheimer dynamics on r²SCAN forces from plane-wave PAW DFT in VASP, at a cutoff of 400 eV, with the PAW files F_GW_new, Hf_sv_GW, O_GW_new and H_GW, the Γ point, Gaussian smearing of 0.08 eV and no dipole correction. Our script moved the atoms by velocity Verlet, with a varying time step. The slab was relaxed in r²SCAN, to forces of 0.04 eV/Å, and starts at rest, with no thermal or zero-point motion. The H arrives as a neutral atom with 25 eV far from the surface, and stands for an ion that has been neutralised on its way in. It starts spin-polarised, and the total spin is free to change. The atoms at the slab's back are on weak springs, with friction and a mass of at least 16 daltons, so that they take up the shock as a deep solid would. Atoms over 4.6 Å to the side of the first contact have a weaker friction, which takes up what would have spread sideways, unless the projectile has touched them or they're off their sites. Spin-polarised states are tried as atoms come loose. They're also tried every 70 steps while a bond is broken. If a trial's state is lower, and the atom or group that gains the moment is loose, that gets the difference back as motion, having been pulled back by too high a state. Otherwise the difference is lost. Whatever comes clear of the slab is taken out of the cell, and its energy is corrected for the rest of its way by calculating it and the slab apart. The run ends 60 fs after the last atom had 1 eV or was on its way out, or at a limit of time or steps. It goes on for up to 510 fs after the hardest collision while a halogen, or a projectile heavier than He, is driven in and most of the energy is potential, since it may then rebound. If a bond has changed, an atom other than H is over 2 Å from its place, or the slab has gained or lost an atom, it's then relaxed with its back held, which is a sudden quench.", "surface": "The slab was cut from the bulk crystal, with 3 trilayers, of which the lowest is held. Some of the top layer's O were each exchanged for two F, at places that were sought with the learned potential PET-MAD and ranked in r²SCAN+rVV10. That layer is an oxyfluoride, with about a quarter of the F below the surface. Its back has the same ending, which is held too. The cell is Hf₃₆O₄₈F₄₈, over 131 Å², and 10.8 Å thick. Here only 45 atoms count as its back, and the rest are free.", "known_errors": "This is one trajectory, and no yield or mean. The first collision changes smoothly with the aim and the energy, but what leaves and what damage stays can change wholly with a shift of a few tenths of an Å, as a real surface's vibrations would bring. The surface is undamaged, where one under a plasma is soon disordered. The electrons stay in their ground state, so an ion's neutralisation energy and any heating of the electrons are left out. Along the part of its path that lies no more than 1 Å outside the slab, Lindhard and Scharff's formula puts the projectile's loss to them at 2.4 eV (10% of its energy), which is only a rough guide for so slow an atom, and ignores the slab's gap, which should lessen it. The usual cells' sizes and frictions were tested with the learned potential NEP89 and a ZBL repulsion, on 780 impacts of Ar at 25 to 75 eV on 13 surfaces, against cells of about 800 to 1,500 atoms, which for the amorphous ones were wider but no deeper. The projectile's fate was the same in 97%, and the energy that it kept differed by a mean 0.4% of the impact's. Where either cell lost an atom off its top, both lost as many in about 70%. The counts of broken bonds differed by 28% of their mean. This sort of impact hasn't been checked against measurements.", "depths": "Depths count down from the host's top, which is the highest atom of its own elements in the slab at rest, outside any loose molecule, and are negative above that. Bonds are judged by distance.", "first_atoms_near_the_line_of_flight_in_r²SCAN": [{"atom": "F", "depth_Å": -1.78, "off_the_line_by_Å": 0.54, "bonded_to": "1 Hf", "its_shortest_bond_Å": 1.88, "Bader_charge_e": -0.63}, {"atom": "Hf", "depth_Å": 0.0, "off_the_line_by_Å": 0.1, "bonded_to": "3 O and 5 F", "its_shortest_bond_Å": 1.88, "Bader_charge_e": 2.75}, {"atom": "F", "depth_Å": 0.72, "off_the_line_by_Å": 1.97, "bonded_to": "3 Hf", "its_shortest_bond_Å": 2.18, "Bader_charge_e": -0.79}, {"atom": "O", "depth_Å": 1.71, "off_the_line_by_Å": 1.31, "bonded_to": "3 Hf", "its_shortest_bond_Å": 2.05, "Bader_charge_e": -1.29}], "outcome_in_r²SCAN": "The H is reflected, and keeps 22.55 eV (90.2% of its energy). Nothing else leaves within 81 fs. No bond is left broken or new.", "the_trajectory_in_r²SCAN": {"fs": 81, "steps": 153, "the_projectile's_greatest_depth_Å": -0.49, "its_closest_approaches_Å": {"F": 0.64, "Hf": 1.35, "O": 0.61}, "what_came_clear": [{"what": "H", "through": "the top", "clear_after_fs": 17, "kinetic_energy_far_away_eV": 22.55, "degrees_from_the_normal": 50, "turned_by_degrees": 130, "cost_of_the_rest_of_its_way_when_taken_out_eV": 0.01}], "greatest_kinetic_energy_of_one_of_the_slab's_atoms_eV": {"O": {"in_the_trajectory": 1.51, "from_a_head-on_collision_of_two_free_atoms": 5.58}, "Hf": {"in_the_trajectory": 0.12, "from_a_head-on_collision_of_two_free_atoms": 0.56}, "F": {"in_the_trajectory": 0.73, "from_a_head-on_collision_of_two_free_atoms": 4.78}}, "where_the_energy_is_at_the_end_eV": {"the_motion_of_all_that_left": 22.55, "the_motion_of_all_that_stayed": 0.89, "potential_energy": 1.56, "taken_up_by_friction": 0.02, "lost_by_the_total's_error": -0.03}, "some_steps": {"columns": ["fs", "the projectile's depth, Å", "its kinetic energy, eV", "its nearest atom, Å", "the slab's kinetic energy, eV", "the potential energy, eV"], "rows": [[0.1, -4.54, 25.01, "F 2.81", 0.0, -0.01], [1.0, -3.91, 24.97, "F 2.20", 0.0, 0.03], [2.0, -3.28, 24.62, "F 1.60", 0.0, 0.39], [2.9, -2.65, 23.61, "F 1.03", 0.0, 1.41], [3.9, -2.03, 17.56, "F 0.64", 0.12, 7.47], [4.9, -1.52, 21.86, "F 1.01", 0.66, 2.52], [5.9, -1.08, 20.64, "Hf 1.35", 0.74, 3.67], [6.9, -0.74, 21.38, "O 1.08", 0.78, 2.88], [7.9, -0.49, 12.43, "O 0.61", 1.08, 11.68], [9.0, -0.81, 20.77, "O 1.03", 2.26, 1.96], [11.9, -2.01, 22.6, "F 2.23", 2.18, 0.19], [13.9, -2.82, 22.58, "F 2.55", 2.04, 0.33], [16.7, -4.03, 22.56, "F 2.94", 1.8, 0.57], [57.3, null, null, null, 1.38, 1.06]]}}, "the_hardest_collision": {"about": "The step with the greatest force on the projectile, before anything had left. Its potential energy counts from the slab at rest and the projectile far away, and is a single point in each method on r²SCAN's structures.", "fs": 7.9, "depth_Å": -0.49, "nearest_atom": "O", "distance_Å": 0.61, "r²SCAN_force_eV_per_Å": 83.2, "the_projectile's_kinetic_energy_eV": 12.43, "potential_energy_eV": {"r²SCAN": 11.68, "r²SCAN+rVV10": 11.65, "PBEsol": 11.54, "RPBE": 11.94}, "the_methods'_spread": "0.40 eV, which is 2% of the impact's energy"}, "starting_structure": {"about": "36 atoms at and beneath the first contact, relaxed in r²SCAN. All places are in Cartesian Å, with x and y from the aim, and z from the host's top. The line of flight crosses x = y = 0 at z = 0.00.", "cell": [[11.87, 0.0, 0.0], [-4.945, 11.033, 0.0], [0.0, 0.0, 24.8]], "r²SCAN_gap_on_these_k-points_eV": 5.22, "atoms": ["F 0.24 0.48 1.78", "F 3.10 1.10 1.19", "F -3.17 -2.58 1.19", "F 1.48 3.19 0.96", "F 0.81 -4.17 0.96", "F -2.21 0.02 0.89", "F 1.67 -1.21 0.64", "F -3.94 2.47 0.64", "F -1.04 2.16 0.33", "Hf -0.09 -0.03 0.00", "O -0.93 -1.87 -0.09", "Hf -3.02 -1.43 -0.29", "Hf 3.25 2.25 -0.29", "Hf 0.15 3.62 -0.48", "Hf -0.51 -3.74 -0.48", "F 1.21 1.55 -0.72", "Hf 2.80 -1.57 -0.98", "Hf -2.80 2.10 -0.98", "F 1.49 -3.29 -1.08", "F -4.12 0.39 -1.08", "F 2.15 4.07 -1.09", "O 3.69 0.29 -1.21", "O -2.58 -3.39 -1.21", "O -1.92 3.96 -1.21", "O -1.66 0.37 -1.43", "O 1.05 -0.79 -1.71", "O 0.15 3.21 -2.42", "O -3.30 -1.43 -2.73", "O 2.96 2.24 -2.73", "O -2.52 2.19 -3.08", "O 3.09 -1.49 -3.08", "O -0.92 -1.66 -3.54", "Hf -2.02 0.13 -3.55", "Hf 1.03 -1.03 -3.77", "O -0.07 0.76 -3.78", "Hf 1.22 2.31 -3.97"]}, "run_times": ["r²SCAN relaxation in VASP (132 atoms): 1,731 s on 32 vCPUs (AMD EPYC).", "single points of a free atom or molecule in VASP, in several spin states (r²SCAN) (1 atoms): 30 s on 16 vCPUs (AMD EPYC).", "a leg of a r²SCAN trajectory in VASP, 5 runs (133 atoms): 2,925 to 7,675 s each on 32 vCPUs (AMD EPYC, Intel Xeon).", "single points in VASP (r²SCAN, r²SCAN+rVV10, PBEsol, RPBE), 2 runs (132 to 133 atoms): 383 to 1,063 s each on 32 vCPUs (AMD EPYC).", "single points of a free atom or molecule in VASP, in several spin states (r²SCAN, r²SCAN+rVV10, PBEsol, RPBE) (1 atoms): 65 s on 16 vCPUs (AMD EPYC).", "r²SCAN single point in VASP, with Bader's charges by critic2 (132 atoms): 262 s on 32 vCPUs (AMD EPYC)."]}